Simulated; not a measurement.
{"series": "Ordered monolayers: R = octyl; hydroxylated monoclinic ZrO₂(-111), with 4.5 bridging OH per nm²; 2.25 molecules per nm²", "what_changes": "the head", "about": "These values are gathered from the members' own records, and the series may have further members that aren't given here. A pair of members is compared in the methods that have both. The methods disagree on it if two put it in opposite orders, each by more than any stated margin, and it's otherwise too close to tell if one is within that margin. Signs are counted likewise. A percentage is null where the mean size is within the margin. Agreement between methods doesn't show that they're right.", "quantities": [{"quantity": "the energy of the equation, per molecule, in eV", "methods_and_checks": ["Plane-wave PAW DFT in VASP 6.6.1, at 0 K with no vibrations. rev-vdW-DF2 relaxed the structures, and r²SCAN+rVV10, optB88-vdW and BEEF-vdW are single points on those. These calculations missed our marks against measured monolayers, as their changes of work function are off by 69 to 87%, mostly too negative, and their energies are unchecked. A second, harder search of 55 random layers found a packing over 0.1 eV lower for 3 of them, by up to 0.3 eV (16%). It moved their changes of work function, which depend strongly on the packing, by about 0.14 eV (12%) on average, and by up to 1.6 eV."], "members": [{"member": "O–H* + R–Si(OH)₃ → O–Si(OH)₂R* + H₂O", "note": "Protons moved as it relaxed. In each cell the molecules have given 1 to the face, where by the equation they give none. The values are of the relaxed structure. Protons have made water of 1 of the face's own O in each cell, which stays in the layer. One of the face's O has moved by 0.9 Å under the layer, and the values include that change of the face.", "rev-vdW-DF2": -2.0, "r²SCAN+rVV10": -2.09, "optB88-vdW": -2.31, "BEEF-vdW": -1.61}, {"member": "O–H* + R–SiMe₂(NMe₂) → O–SiMe₂R* + HNMe₂", "note": "One of the face's O has moved by 1.9 Å under the layer, and the values include that change of the face.", "rev-vdW-DF2": -1.44, "r²SCAN+rVV10": -1.51, "optB88-vdW": -1.81, "BEEF-vdW": -1.4}], "agreement": {"margin": 0.1, "all methods": {"on_each_member's_sign": {"agree": 2, "disagree": 0}, "on_each_pair's_order": {"agree": 1, "disagree": 0}}, "r²SCAN+rVV10 against rev-vdW-DF2": {"on_each_member's_sign": {"agree": 2, "disagree": 0}, "on_each_pair's_order": {"agree": 1, "disagree": 0}, "mean_difference": -0.08, "mean_absolute_difference_as_percent_of_the_mean_size": 4.7, "mean_absolute_difference_in_changes_between_members_as_percent_of_their_mean_size": 3.6}, "optB88-vdW against rev-vdW-DF2": {"on_each_member's_sign": {"agree": 2, "disagree": 0}, "on_each_pair's_order": {"agree": 1, "disagree": 0}, "mean_difference": -0.34, "mean_absolute_difference_as_percent_of_the_mean_size": 19.8, "mean_absolute_difference_in_changes_between_members_as_percent_of_their_mean_size": 10.7}, "BEEF-vdW against rev-vdW-DF2": {"on_each_member's_sign": {"agree": 2, "disagree": 0}, "on_each_pair's_order": {"agree": 1, "disagree": 0}, "mean_difference": 0.215, "mean_absolute_difference_as_percent_of_the_mean_size": 12.5, "mean_absolute_difference_in_changes_between_members_as_percent_of_their_mean_size": 62.5}}}, {"quantity": "the change of work function, in eV", "methods_and_checks": ["Plane-wave PAW DFT in VASP 6.6.1, at 0 K with no vibrations. rev-vdW-DF2 relaxed the structures, and r²SCAN+rVV10, optB88-vdW and BEEF-vdW are single points on those. These calculations missed our marks against measured monolayers, as their changes of work function are off by 69 to 87%, mostly too negative, and their energies are unchecked. A second, harder search of 55 random layers found a packing over 0.1 eV lower for 3 of them, by up to 0.3 eV (16%). It moved their changes of work function, which depend strongly on the packing, by about 0.14 eV (12%) on average, and by up to 1.6 eV."], "members": [{"member": "O–H* + R–Si(OH)₃ → O–Si(OH)₂R* + H₂O", "note": "Protons moved as it relaxed. In each cell the molecules have given 1 to the face, where by the equation they give none. The values are of the relaxed structure. Protons have made water of 1 of the face's own O in each cell, which stays in the layer. One of the face's O has moved by 0.9 Å under the layer, and the values include that change of the face.", "rev-vdW-DF2": -0.62, "r²SCAN+rVV10": -0.58, "optB88-vdW": -0.62, "BEEF-vdW": -0.58}, {"member": "O–H* + R–SiMe₂(NMe₂) → O–SiMe₂R* + HNMe₂", "note": "One of the face's O has moved by 1.9 Å under the layer, and the values include that change of the face.", "rev-vdW-DF2": 0.15, "r²SCAN+rVV10": 0.2, "optB88-vdW": 0.16, "BEEF-vdW": 0.18}], "agreement": {"margin": 0.3, "all methods": {"on_each_member's_sign": {"agree": 1, "disagree": 0, "too_close_to_tell": 1}, "on_each_pair's_order": {"agree": 1, "disagree": 0}}, "r²SCAN+rVV10 against rev-vdW-DF2": {"on_each_member's_sign": {"agree": 1, "disagree": 0, "too_close_to_tell": 1}, "on_each_pair's_order": {"agree": 1, "disagree": 0}, "mean_difference": 0.045, "mean_absolute_difference_as_percent_of_the_mean_size": 11.7, "mean_absolute_difference_in_changes_between_members_as_percent_of_their_mean_size": 1.3}, "optB88-vdW against rev-vdW-DF2": {"on_each_member's_sign": {"agree": 1, "disagree": 0, "too_close_to_tell": 1}, "on_each_pair's_order": {"agree": 1, "disagree": 0}, "mean_difference": 0.005, "mean_absolute_difference_as_percent_of_the_mean_size": 1.3, "mean_absolute_difference_in_changes_between_members_as_percent_of_their_mean_size": 1.3}, "BEEF-vdW against rev-vdW-DF2": {"on_each_member's_sign": {"agree": 1, "disagree": 0, "too_close_to_tell": 1}, "on_each_pair's_order": {"agree": 1, "disagree": 0}, "mean_difference": 0.035, "mean_absolute_difference_as_percent_of_the_mean_size": 9.1, "mean_absolute_difference_in_changes_between_members_as_percent_of_their_mean_size": 1.3}}}]}